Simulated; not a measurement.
{"formula": "CrBrF6", "space_group": "P2_1", "property": "effective masses", "method": {"name": "r²SCAN+rVV10 without spin–orbit coupling or phonons, as the bare bands' conductivity masses, averaged over each edge's carriers at 300 K", "program": "The DFT code and BoltzTraP2 26.3.1"}, "notes": ["The layers lie in the ab plane.", "A carrier's mass is the harmonic mean over directions.", "The distance to the next band is the least at one k-point, among the states within 0.1 eV of the edge.", "The moments are held in their order, which a real crystal may have lost at 300 K. Another order, even of nearly the same energy, can halve or double a heavy mass.", "Values are capped at 50 mₑ. A heavier mass is only rough, and the interpolation's noise can make it far too light.", "Coordinates of k are in the reciprocal axes of the conventional cell.", "The remaining notes are on the crystal's structure and ground state.", "Without a U, the gap in r²SCAN+rVV10 of a compound with moments on an open d shell can be several times too narrow.", "r²SCAN+rVV10 can choose the wrong magnetic order, or give one to a crystal that really has none."], "caution": "Some of these results are doubtful; see the notes after them.", "structure": {"cell": {"a": 4.646, "b": 4.622, "c": 10.786, "beta": 96.26}, "sites": [["Cr", "2a", 0.2325, 0, 0.4365], ["Br", "2a", 0.2382, 0.5394, 0.1845], ["F", "2a", -0.012, 0.2851, 0.6901], ["F", "2a", 0.1203, 0.809, 0.0739], ["F", "2a", 0.0656, 0.7819, 0.5624], ["F", "2a", 0.4249, 0.3572, 0.0735], ["F", "2a", 0.3968, 0.2001, 0.3083], ["F", "2a", 0.4653, 0.2194, 0.5608]], "relaxed_in": "r²SCAN+rVV10", "starting_structure": "a guess, made by putting other elements into another crystal's structure, and relaxing or resizing it with learned potentials"}, "values": {"electron_mass_mₑ": 12, "electron_masses_by_direction_mₑ": {"along b": 7.1, "at 2° from the normal to the ab plane": 12, "at 2° from a": 41}, "electron_mass_within_layers_mₑ": 12, "electron_density_of_states_mass_mₑ": 15, "effective_density_of_conduction_states_at_300_K_per_cm3": 1.4e+21, "conduction_bottom_at": "zone-boundary point k = (0.5, 0, 0)", "distance_to_the_next_conduction_band_of_its_spin_eV": 0.03, "hole_mass_mₑ": 18, "hole_masses_by_direction_mₑ": {"along b": 8.8, "along a": 20, "normal to the ab plane": "over 50"}, "hole_mass_within_layers_mₑ": 12, "hole_density_of_states_mass_mₑ": 17, "effective_density_of_valence_states_at_300_K_per_cm3": 1.7e+21, "valence_top_at": "zone-boundary point k = (0, 0.5, 0.5)", "distance_to_the_next_valence_band_of_its_spin_eV": 0.02}, "ground_state": {"method": "r²SCAN+rVV10", "program": "dft", "energy_above_hull_meV_per_atom": 20, "magnetic_order": "antiferromagnetic"}, "notes_on_the_results": {"notes": ["The valence band comes within 0.02 eV of its top at the zone-boundary point k = (0.5, 0, 0) too.", "Holes, whose edge lies at the zone-boundary point k = (0, 0.5, 0.5): 8.83 mₑ along b, 19.6 along a and 9200 normal to the ab plane, with a harmonic mean of 18.2. Within the layers the mass runs from 8.83 mₑ along b to 19.6 along a, with a harmonic mean of 12.2. Their band comes within 0.02 eV of that edge at the zone-boundary point k = (0.5, 0, 0), where the gap counts as direct. Their density-of-states mass, with all bands and valleys, is 16.8 mₑ. At the edge's own wavevector, the next band of its spin lies 0.17 eV lower. Among the states within 0.1 eV of the edge, that vertical distance falls to about 0.02 eV.", "HSE06 puts the conduction bottom near k = (0.03, 0.18, −0.49), so the electrons' masses may differ from these.", "The gap of these bands, 2.86 eV, is well under HSE06's, 4.90, but HSE06 can overstate the gaps of such compounds, so either may be the nearer.", "The remaining notes are on the crystal's structure and ground state.", "The crystal's relaxation moved far from the starting structure."], "on_the_method": {"known_error": "We have no test on magnets or on bands as narrow as its electrons' and holes', whose masses depend strongly on the functional, and whose real carriers often hop as small polarons."}}, "run_times": {"this_property": ["r²SCAN+rVV10 single point with band energies, 4 runs (16 atoms, 168 k-points, spin-polarised): from 28 s (bands at 302 k-points) to 71 s (bands at 320 k-points) on 16 vCPUs, summing to 3.9 min.", "BoltzTraP2, band interpolation and Boltzmann transport (16 atoms, 14 bands, 387 irreducible k-points): 5 s on 4 vCPUs (AMD EPYC).", "Together these used 62 vCPU-minutes."]}}